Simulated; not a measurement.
{"series": "Core-level shifts of Be in 4H-SiC", "what_changes": "its site, its partner and the charge", "about": "These values are gathered from the members' own records, and the series may have further members that aren't given here. A pair of members is compared in the methods that have both. The methods disagree on it if two put it in opposite orders, each by more than any stated margin, and it's otherwise too close to tell if one is within that margin. Signs are counted likewise. A percentage is null where the mean size is within the margin. Agreement between methods doesn't show that they're right.", "quantities": [{"quantity": "its Be 1s shift, against the line of Be_Si(-2) in the same crystal, in eV", "methods_and_checks": ["Each is a ΔSCF shift in VASP, with a whole core hole, on r²SCAN's structure in a cell of 160 sites, and is positive for a higher binding energy. A small v is a vacancy. This method missed its lab check: r²SCAN's shifts of hosts' atoms were a mean 56% off those measured for the same bonds at surfaces, at interfaces and in films, mostly too large at charged defects and too small at neutral ones, and its shifts of guests were 89% off. That of Si–H in silicon had the wrong sign, and no metal's line was checked. For Be 1s, r²SCAN's initial-state shifts are rough, and so are its screening parts. The whole shifts aren't affected."], "members": [{"member": "As_Si–Be_Si(-1)", "note": "The Be has 4 C at 1.88 to 1.91 Å. The site of Si that holds Be is of kind 2 of 2, which has 4 C at 1.89 to 1.90 Å in the perfect crystal. The site of Si that holds As is of kind 2 of 2, which has 4 C at 1.89 to 1.90 Å in the perfect crystal.", "r²SCAN": 0.41, "HSE06": 0.41, "PBEsol": 0.39}, {"member": "B_C–Be_Si(-1)", "note": "The Be has 3 C at 1.80 Å. The site of C that holds B is of kind 2 of 2, which has 4 Si at 1.89 Å in the perfect crystal. The site of Si that holds Be is of kind 2 of 2, which has 4 C at 1.89 to 1.90 Å in the perfect crystal.", "r²SCAN": 1.06, "HSE06": 1.12, "PBEsol": 1.0}, {"member": "B_Si–Be_Si(-1)", "note": "The Be has 3 C at 1.80 Å. The site of Si that holds B is of kind 2 of 2, which has 4 C at 1.89 to 1.90 Å in the perfect crystal. The site of Si that holds Be is of kind 2 of 2, which has 4 C at 1.89 to 1.90 Å in the perfect crystal.", "r²SCAN": 1.03, "HSE06": 1.1, "PBEsol": 0.99}, {"member": "Be_C(+2)", "note": "The Be has 3 C at 1.83 to 1.84 Å and 6 Si at 2.20 to 2.44 Å. The empty site of C is of kind 2 of 2, which has 4 Si at 1.89 Å in the perfect crystal.", "r²SCAN": 3.64, "HSE06": 3.74, "PBEsol": 3.5}, {"member": "Be_C(+4)", "note": "The Be has 3 C at 1.83 Å and 6 Si at 2.31 to 2.39 Å. The empty site of C is of kind 2 of 2, which has 4 Si at 1.89 Å in the perfect crystal.", "r²SCAN": 4.94, "HSE06": 5.06, "PBEsol": 4.75}, {"member": "Be_C(-2)", "note": "The Be has 4 Si at 1.95 Å. The site of C that holds Be is of kind 2 of 2, which has 4 Si at 1.89 Å in the perfect crystal. In the search for starts, the same atoms had a lower state as another defect, so this one is metastable.", "r²SCAN": -4.17, "HSE06": -4.15, "PBEsol": -3.71}, {"member": "Be_Si–Cl_C(+1)", "note": "The Be has 3 C at 1.80 to 1.81 Å and 1 Cl at 2.25 Å. The site of C that holds Cl is of kind 2 of 2, which has 4 Si at 1.89 Å in the perfect crystal. The site of Si that holds Be is of kind 2 of 2, which has 4 C at 1.89 to 1.90 Å in the perfect crystal.", "r²SCAN": 1.83, "HSE06": 1.84, "PBEsol": 1.78}, {"member": "Be_Si–Cl_C(-1)", "note": "The Be has 3 C at 1.81 Å and 1 Cl at 2.22 Å. The site of Si that holds Be is of kind 1 of 2, which has 4 C at 1.88 to 1.89 Å in the perfect crystal. The site of C that holds Cl is of kind 1 of 2, which has 4 Si at 1.88 to 1.90 Å in the perfect crystal.", "r²SCAN": 1.17, "HSE06": 1.18, "PBEsol": 1.09}, {"member": "Be_Si–F_C(+1)", "note": "The Be has 3 C at 1.79 to 1.80 Å. The site of C that holds F is of kind 2 of 2, which has 4 Si at 1.89 Å in the perfect crystal. The site of Si that holds Be is of kind 2 of 2, which has 4 C at 1.89 to 1.90 Å in the perfect crystal.", "r²SCAN": 1.79, "HSE06": 1.82, "PBEsol": 1.77}, {"member": "Be_Si–F_C(-1)", "note": "The Be has 3 C at 1.81 to 1.86 Å and 1 F at 1.93 Å. The site of C that holds F is of kind 2 of 2, which has 4 Si at 1.89 Å in the perfect crystal. The site of Si that holds Be is of kind 2 of 2, which has 4 C at 1.89 to 1.90 Å in the perfect crystal.", "r²SCAN": 1.32, "HSE06": 1.33, "PBEsol": 1.27}, {"member": "Be_Si–F_i(-1)", "note": "The Be has 1 F at 1.54 Å and 3 C at 1.80 to 1.87 Å. The site of Si that holds Be is of kind 2 of 2, which has 4 C at 1.89 to 1.90 Å in the perfect crystal.", "r²SCAN": 1.08, "HSE06": 1.06, "PBEsol": 1.04}, {"member": "Be_Si–Ga_Si(-1)", "note": "The Be has 4 C at 1.82 to 2.20 Å. The site of Si that holds Be is of kind 2 of 2, which has 4 C at 1.89 to 1.90 Å in the perfect crystal. The site of Si that holds Ga is of kind 2 of 2, which has 4 C at 1.89 to 1.90 Å in the perfect crystal. In the search for starts, another spin was too close to this closed shell to tell which is lower.", "r²SCAN": 0.78, "HSE06": 0.89, "PBEsol": 0.74}, {"member": "Be_Si–Ge_Si(-2)", "note": "The Be has 4 C at 1.87 to 1.92 Å. The site of Si that holds Ge is of kind 2 of 2, which has 4 C at 1.89 to 1.90 Å in the perfect crystal. The site of Si that holds Be is of kind 2 of 2, which has 4 C at 1.89 to 1.90 Å in the perfect crystal.", "r²SCAN": -0.07, "HSE06": -0.07, "PBEsol": -0.07}, {"member": "Be_Si–H_i(-1)", "note": "The Be has 1 H at 1.57 Å and 3 C at 1.79 to 1.80 Å. The site of Si that holds Be is of kind 2 of 2, which has 4 C at 1.89 to 1.90 Å in the perfect crystal.", "r²SCAN": 0.97, "HSE06": 1.01, "PBEsol": 0.93}, {"member": "Be_Si–Mg_Si(-2)", "note": "The Be has 4 C at 1.77 to 2.11 Å. The site of Si that holds Mg is of kind 1 of 2, which has 4 C at 1.88 to 1.89 Å in the perfect crystal. The site of Si that holds Be is of kind 1 of 2, which has 4 C at 1.88 to 1.89 Å in the perfect crystal. In the search for starts, another spin was too close to this closed shell to tell which is lower. With the hole the lowest empty level lies only 0.20 eV in PBEsol above the highest filled one, at this k-point. So some charge may have fallen towards that hole, or another final state may lie close by, and this shift is less sure.", "r²SCAN": 0.22, "HSE06": 0.31, "PBEsol": 0.17}, {"member": "Be_Si–N_C(-1)", "note": "The Be has 3 C at 1.85 to 1.86 Å and 1 N at 2.09 Å. The site of Si that holds Be is of kind 2 of 2, which has 4 C at 1.89 to 1.90 Å in the perfect crystal. The site of C that holds N is of kind 1 of 2, which has 4 Si at 1.88 to 1.90 Å in the perfect crystal.", "r²SCAN": 1.09, "HSE06": 1.1, "PBEsol": 1.04}, {"member": "Be_Si–O_C(0)", "note": "The Be has 3 C at 1.79 to 1.80 Å. The site of C that holds O is of kind 1 of 2, which has 4 Si at 1.88 to 1.90 Å in the perfect crystal. The site of Si that holds Be is of kind 1 of 2, which has 4 C at 1.88 to 1.89 Å in the perfect crystal.", "r²SCAN": 1.47, "HSE06": 1.5, "PBEsol": 1.43}, {"member": "Be_Si–O_i(-2)", "note": "The Be has 1 O at 1.53 Å and 3 C at 1.86 to 1.87 Å. The site of Si that holds Be is of kind 2 of 2, which has 4 C at 1.89 to 1.90 Å in the perfect crystal.", "r²SCAN": -0.04, "HSE06": -0.08, "PBEsol": -0.05}, {"member": "Be_Si–O_i(0)", "note": "The Be has 1 O at 1.50 Å and 2 C at 1.71 Å. The site of Si that holds Be and O is of kind 2 of 2, which has 4 C at 1.89 to 1.90 Å in the perfect crystal.", "r²SCAN": 1.64, "HSE06": 1.63, "PBEsol": 1.57}, {"member": "Be_Si–P_C(-1)", "note": "The Be has 3 C at 1.85 to 1.86 Å and 1 P at 2.05 Å. The site of Si that holds Be is of kind 2 of 2, which has 4 C at 1.89 to 1.90 Å in the perfect crystal. The site of C that holds P is of kind 2 of 2, which has 4 Si at 1.89 Å in the perfect crystal.", "r²SCAN": 0.19, "HSE06": 0.2, "PBEsol": 0.21}, {"member": "Be_Si–P_Si(-1)", "note": "The Be has 4 C at 1.87 to 1.97 Å. The site of Si that holds P is of kind 1 of 2, which has 4 C at 1.88 to 1.89 Å in the perfect crystal. The site of Si that holds Be is of kind 2 of 2, which has 4 C at 1.89 to 1.90 Å in the perfect crystal.", "r²SCAN": 0.49, "HSE06": 0.49, "PBEsol": 0.47}, {"member": "Be_Si–S_C(0)", "note": "The Be has 3 C at 1.83 to 1.84 Å and 1 S at 2.12 Å. The site of C that holds S is of kind 2 of 2, which has 4 Si at 1.89 Å in the perfect crystal. The site of Si that holds Be is of kind 2 of 2, which has 4 C at 1.89 to 1.90 Å in the perfect crystal.", "r²SCAN": 1.17, "HSE06": 1.18, "PBEsol": 1.14}, {"member": "Be_Si–Sc_Si(-1)", "note": "The Be has 4 C at 1.77 to 2.08 Å. The site of Si that holds Be is of kind 1 of 2, which has 4 C at 1.88 to 1.89 Å in the perfect crystal. The site of Si that holds Sc is of kind 1 of 2, which has 4 C at 1.88 to 1.89 Å in the perfect crystal. In r²SCAN an atom of Be_Si–Sc_Si(-1) moved 0.34 Å from the start, which was HSE06's shape, so the two functionals may differ on its structure.", "r²SCAN": 0.73, "HSE06": 0.81, "PBEsol": 0.66}, {"member": "Be_Si–Ti_Si(-2)", "note": "The Be has 4 C at 1.88 to 1.92 Å. The site of Si that holds Be is of kind 2 of 2, which has 4 C at 1.89 to 1.90 Å in the perfect crystal. The site of Si that holds Ti is of kind 1 of 2, which has 4 C at 1.88 to 1.89 Å in the perfect crystal.", "r²SCAN": 0.16, "HSE06": 0.16, "PBEsol": 0.16}, {"member": "Be_Si–V_Si(-1)", "note": "The Be has 4 C at 1.86 to 2.05 Å. The site of Si that holds V is of kind 1 of 2, which has 4 C at 1.88 to 1.89 Å in the perfect crystal. The site of Si that holds Be is of kind 2 of 2, which has 4 C at 1.89 to 1.90 Å in the perfect crystal.", "r²SCAN": 0.77, "HSE06": 0.79, "PBEsol": 0.76}], "agreement": {"margin": 0.1, "all methods": {"on_each_member's_sign": {"agree": 23, "disagree": 0, "too_close_to_tell": 2}, "on_each_pair's_order": {"agree": 271, "disagree": 0, "too_close_to_tell": 29}}, "HSE06 against r²SCAN": {"on_each_member's_sign": {"agree": 23, "disagree": 0, "too_close_to_tell": 2}, "on_each_pair's_order": {"agree": 271, "disagree": 0, "too_close_to_tell": 29}, "mean_difference": 0.0304, "mean_absolute_difference_as_percent_of_the_mean_size": 2.8, "mean_absolute_difference_in_changes_between_members_as_percent_of_their_mean_size": 3.3}, "PBEsol against r²SCAN": {"on_each_member's_sign": {"agree": 23, "disagree": 0, "too_close_to_tell": 2}, "on_each_pair's_order": {"agree": 276, "disagree": 0, "too_close_to_tell": 24}, "mean_difference": -0.0256, "mean_absolute_difference_as_percent_of_the_mean_size": 5.0, "mean_absolute_difference_in_changes_between_members_as_percent_of_their_mean_size": 5.7}}}]}